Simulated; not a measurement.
{"series": "The (110) films of OsAl (CsCl type)", "what_changes": "the thickness", "about": "These values are gathered from the members' own records, and the series may have further members that aren't given here. A pair of members is compared in the methods that have both. The methods disagree on it if two put it in opposite orders, each by more than any stated margin, and it's otherwise too close to tell if one is within that margin. Signs are counted likewise. A percentage is null where the mean size is within the margin. Agreement between methods doesn't show that they're right.", "quantities": [{"quantity": "the ballistic conductance per area along [001], in 1/(fΩ m²)", "methods_and_checks": [{"for": ["0.21 nm, of AlOs"], "about": "Plane-wave DFT in VASP, for perfect, free-standing cuts through the crystal, relaxed in r²SCAN in their shortest repeat, and scaled to each other method's lattice. Sizes are nominal. The ballistic conductance counts the open channels at 300 K, and isn't a resistivity. It hasn't been checked against measurements."}, {"for": ["0.42 nm, of Al2Os2", "0.64 nm, of Al3Os3", "0.85 nm, of Al4Os4", "1.06 nm, of Al5Os5", "1.48 nm, of Al7Os7", "1.91 nm, of Al9Os9", "2.33 nm, of Al11Os11", "2.97 nm, of Al14Os14", "4.03 nm, of Al19Os19"], "about": "Plane-wave DFT in VASP, for perfect, free-standing cuts through the crystal, relaxed in r²SCAN in their shortest repeat, and scaled to each other method's lattice. PBEsol+SOC has spin–orbit coupling. Sizes are nominal. The ballistic conductance counts the open channels at 300 K, and isn't a resistivity. It hasn't been checked against measurements."}], "members": [{"member": "0.21 nm, of AlOs", "note": "The density hadn't fully settled in the relaxation's last step, so the structure and the moments that are listed with it are less sure. It has moments in r²SCAN, unlike the bulk in these runs. r²SCAN tends to overestimate a metal's moments, so they may be too large or spurious.", "r²SCAN": 1.19, "PBEsol": 1.66, "RPBE": 1.47}, {"member": "0.42 nm, of Al2Os2", "r²SCAN": 1.5, "PBEsol": 1.51, "RPBE": 1.49, "PBEsol+SOC": 1.41}, {"member": "0.64 nm, of Al3Os3", "r²SCAN": 1.23, "PBEsol": 1.32, "RPBE": 1.24, "PBEsol+SOC": 1.02}, {"member": "0.85 nm, of Al4Os4", "r²SCAN": 1.06, "PBEsol": 1.08, "RPBE": 1.04, "PBEsol+SOC": 1.01}, {"member": "1.06 nm, of Al5Os5", "r²SCAN": 1.14, "PBEsol": 1.13, "RPBE": 1.09, "PBEsol+SOC": 1.01}, {"member": "1.48 nm, of Al7Os7", "r²SCAN": 1.14, "PBEsol": 1.18, "RPBE": 1.14, "PBEsol+SOC": 1.05}, {"member": "1.91 nm, of Al9Os9", "r²SCAN": 1.15, "PBEsol": 1.12, "RPBE": 1.11, "PBEsol+SOC": 1.02}, {"member": "2.33 nm, of Al11Os11", "r²SCAN": 1.16, "PBEsol": 1.17, "RPBE": 1.14, "PBEsol+SOC": 1.08}, {"member": "2.97 nm, of Al14Os14", "r²SCAN": 1.16, "PBEsol": 1.18, "RPBE": 1.14, "PBEsol+SOC": 1.06}, {"member": "4.03 nm, of Al19Os19", "r²SCAN": 1.15, "PBEsol": 1.18, "RPBE": 1.14, "PBEsol+SOC": 1.08}], "agreement": {"margin": 0.04, "all methods": {"on_each_member's_sign": {"agree": 10, "disagree": 0}, "on_each_pair's_order": {"agree": 14, "disagree": 3, "too_close_to_tell": 28}}, "PBEsol against r²SCAN": {"on_each_member's_sign": {"agree": 10, "disagree": 0}, "on_each_pair's_order": {"agree": 23, "disagree": 1, "too_close_to_tell": 21}, "mean_difference": 0.065, "mean_absolute_difference_as_percent_of_the_mean_size": 6.1, "mean_absolute_difference_in_changes_between_members_as_percent_of_their_mean_size": 110.9}, "RPBE against r²SCAN": {"on_each_member's_sign": {"agree": 10, "disagree": 0}, "on_each_pair's_order": {"agree": 24, "disagree": 0, "too_close_to_tell": 21}, "mean_difference": 0.012, "mean_absolute_difference_as_percent_of_the_mean_size": 3.9, "mean_absolute_difference_in_changes_between_members_as_percent_of_their_mean_size": 70.9}, "PBEsol+SOC against r²SCAN": {"on_each_member's_sign": {"agree": 9, "disagree": 0}, "on_each_pair's_order": {"agree": 11, "disagree": 2, "too_close_to_tell": 23}, "mean_difference": -0.106, "mean_absolute_difference_as_percent_of_the_mean_size": 8.9, "mean_absolute_difference_in_changes_between_members_as_percent_of_their_mean_size": 44.7}}}, {"quantity": "the ballistic conductance per area along [1-10], in 1/(fΩ m²)", "methods_and_checks": [{"for": ["0.21 nm, of AlOs"], "about": "Plane-wave DFT in VASP, for perfect, free-standing cuts through the crystal, relaxed in r²SCAN in their shortest repeat, and scaled to each other method's lattice. Sizes are nominal. The ballistic conductance counts the open channels at 300 K, and isn't a resistivity. It hasn't been checked against measurements."}, {"for": ["0.42 nm, of Al2Os2", "0.64 nm, of Al3Os3", "0.85 nm, of Al4Os4", "1.06 nm, of Al5Os5", "1.48 nm, of Al7Os7", "1.91 nm, of Al9Os9", "2.33 nm, of Al11Os11", "2.97 nm, of Al14Os14", "4.03 nm, of Al19Os19"], "about": "Plane-wave DFT in VASP, for perfect, free-standing cuts through the crystal, relaxed in r²SCAN in their shortest repeat, and scaled to each other method's lattice. PBEsol+SOC has spin–orbit coupling. Sizes are nominal. The ballistic conductance counts the open channels at 300 K, and isn't a resistivity. It hasn't been checked against measurements."}], "members": [{"member": "0.21 nm, of AlOs", "note": "The density hadn't fully settled in the relaxation's last step, so the structure and the moments that are listed with it are less sure. It has moments in r²SCAN, unlike the bulk in these runs. r²SCAN tends to overestimate a metal's moments, so they may be too large or spurious.", "r²SCAN": 1.52, "PBEsol": 1.86, "RPBE": 1.66}, {"member": "0.42 nm, of Al2Os2", "r²SCAN": 1.3, "PBEsol": 1.3, "RPBE": 1.27, "PBEsol+SOC": 0.882}, {"member": "0.64 nm, of Al3Os3", "r²SCAN": 1.04, "PBEsol": 1.07, "RPBE": 1.03, "PBEsol+SOC": 0.922}, {"member": "0.85 nm, of Al4Os4", "r²SCAN": 0.996, "PBEsol": 0.99, "RPBE": 0.963, "PBEsol+SOC": 0.84}, {"member": "1.06 nm, of Al5Os5", "r²SCAN": 0.955, "PBEsol": 0.918, "RPBE": 0.889, "PBEsol+SOC": 0.806}, {"member": "1.48 nm, of Al7Os7", "r²SCAN": 0.942, "PBEsol": 0.949, "RPBE": 0.915, "PBEsol+SOC": 0.806}, {"member": "1.91 nm, of Al9Os9", "r²SCAN": 0.963, "PBEsol": 0.948, "RPBE": 0.919, "PBEsol+SOC": 0.818}, {"member": "2.33 nm, of Al11Os11", "r²SCAN": 0.944, "PBEsol": 0.94, "RPBE": 0.909, "PBEsol+SOC": 0.845}, {"member": "2.97 nm, of Al14Os14", "r²SCAN": 0.969, "PBEsol": 0.961, "RPBE": 0.933, "PBEsol+SOC": 0.836}, {"member": "4.03 nm, of Al19Os19", "r²SCAN": 0.923, "PBEsol": 0.923, "RPBE": 0.89, "PBEsol+SOC": 0.838}], "agreement": {"margin": 0.04, "all methods": {"on_each_member's_sign": {"agree": 10, "disagree": 0}, "on_each_pair's_order": {"agree": 22, "disagree": 0, "too_close_to_tell": 23}}, "PBEsol against r²SCAN": {"on_each_member's_sign": {"agree": 10, "disagree": 0}, "on_each_pair's_order": {"agree": 28, "disagree": 0, "too_close_to_tell": 17}, "mean_difference": 0.0307, "mean_absolute_difference_as_percent_of_the_mean_size": 4.2, "mean_absolute_difference_in_changes_between_members_as_percent_of_their_mean_size": 44.8}, "RPBE against r²SCAN": {"on_each_member's_sign": {"agree": 10, "disagree": 0}, "on_each_pair's_order": {"agree": 29, "disagree": 0, "too_close_to_tell": 16}, "mean_difference": -0.0174, "mean_absolute_difference_as_percent_of_the_mean_size": 4.3, "mean_absolute_difference_in_changes_between_members_as_percent_of_their_mean_size": 25.4}, "PBEsol+SOC against r²SCAN": {"on_each_member's_sign": {"agree": 9, "disagree": 0}, "on_each_pair's_order": {"agree": 13, "disagree": 0, "too_close_to_tell": 23}, "mean_difference": -0.16, "mean_absolute_difference_as_percent_of_the_mean_size": 15.9, "mean_absolute_difference_in_changes_between_members_as_percent_of_their_mean_size": 82.1}}}, {"quantity": "the excess energy over the bulk and any surplus element, for the nominal surface, as a mean of both faces, in J/m²", "methods_and_checks": [{"for": ["0.21 nm, of AlOs"], "about": "Plane-wave DFT in VASP, for perfect, free-standing cuts through the crystal, relaxed in r²SCAN in their shortest repeat, and scaled to each other method's lattice. Sizes are nominal. The ballistic conductance counts the open channels at 300 K, and isn't a resistivity. It hasn't been checked against measurements."}, {"for": ["0.42 nm, of Al2Os2", "0.64 nm, of Al3Os3", "0.85 nm, of Al4Os4", "1.06 nm, of Al5Os5", "1.48 nm, of Al7Os7", "1.91 nm, of Al9Os9", "2.33 nm, of Al11Os11", "2.97 nm, of Al14Os14", "4.03 nm, of Al19Os19"], "about": "Plane-wave DFT in VASP, for perfect, free-standing cuts through the crystal, relaxed in r²SCAN in their shortest repeat, and scaled to each other method's lattice. PBEsol+SOC has spin–orbit coupling. Sizes are nominal. The ballistic conductance counts the open channels at 300 K, and isn't a resistivity. It hasn't been checked against measurements."}], "members": [{"member": "0.21 nm, of AlOs", "note": "The density hadn't fully settled in the relaxation's last step, so the structure and the moments that are listed with it are less sure. It has moments in r²SCAN, unlike the bulk in these runs. r²SCAN tends to overestimate a metal's moments, so they may be too large or spurious.", "r²SCAN": 2.49, "PBEsol": 2.74, "RPBE": 2.2}, {"member": "0.42 nm, of Al2Os2", "r²SCAN": 2.72, "PBEsol": 2.66, "RPBE": 2.28}, {"member": "0.64 nm, of Al3Os3", "r²SCAN": 2.62, "PBEsol": 2.69, "RPBE": 2.23}, {"member": "0.85 nm, of Al4Os4", "r²SCAN": 2.61, "PBEsol": 2.67, "RPBE": 2.21}, {"member": "1.06 nm, of Al5Os5", "r²SCAN": 2.65, "PBEsol": 2.7, "RPBE": 2.24}, {"member": "1.48 nm, of Al7Os7", "r²SCAN": 2.65, "PBEsol": 2.71, "RPBE": 2.25}, {"member": "1.91 nm, of Al9Os9", "r²SCAN": 2.65, "PBEsol": 2.7, "RPBE": 2.24}, {"member": "2.33 nm, of Al11Os11", "r²SCAN": 2.64, "PBEsol": 2.71, "RPBE": 2.24}, {"member": "2.97 nm, of Al14Os14", "r²SCAN": 2.64, "PBEsol": 2.71, "RPBE": 2.24}, {"member": "4.03 nm, of Al19Os19", "r²SCAN": 2.64, "PBEsol": 2.7, "RPBE": 2.24}], "agreement": {"margin": 0.03, "all methods": {"on_each_member's_sign": {"agree": 10, "disagree": 0}, "on_each_pair's_order": {"agree": 1, "disagree": 12, "too_close_to_tell": 32}}, "PBEsol against r²SCAN": {"on_each_member's_sign": {"agree": 10, "disagree": 0}, "on_each_pair's_order": {"agree": 1, "disagree": 12, "too_close_to_tell": 32}, "mean_difference": 0.068, "mean_absolute_difference_as_percent_of_the_mean_size": 3.0, "mean_absolute_difference_in_changes_between_members_as_percent_of_their_mean_size": 120.9}, "RPBE against r²SCAN": {"on_each_member's_sign": {"agree": 10, "disagree": 0}, "on_each_pair's_order": {"agree": 15, "disagree": 0, "too_close_to_tell": 30}, "mean_difference": -0.394, "mean_absolute_difference_as_percent_of_the_mean_size": 15.0, "mean_absolute_difference_in_changes_between_members_as_percent_of_their_mean_size": 60.9}}}]}